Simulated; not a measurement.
{"formula": "Sc2(SO3)3", "space_group": "P6_3/m", "property": "Bader charges", "method": {"name": "r²SCAN, with Bader's analysis of the density", "program": "our DFT code", "known_error": "In our tests on over 100 crystals, our DFT code's and VASP's mean charges of an element differed by 0.01 e in the median, and by about 0.3 e at most, in perchlorates, where our DFT code's match a calculation with all the electrons."}, "notes": ["A Bader charge is not an oxidation state: in a salt it's usually smaller, and in an alloy it also counts how the atoms share the space.", "Our own script averages the atoms' charges, and gives any maximum of the density on a bond between two like atoms of a non-metal or metalloid to those atoms.", "The remaining notes are on the crystal's structure and ground state.", "The gap in r²SCAN is typically 20 to 30% too narrow, by our tests."], "structure": {"cell": {"a": 8.07, "c": 7.599}, "sites": [["Sc", "4f", "1/3", "2/3", 0.0425], ["S", "6h", 0.3162, 0.0345, 0.25], ["O", "6h", 0.1306, 0.4973, 0.25], ["O", "12i", 0.1516, 0.7259, 0.5903]], "relaxed_in": "r²SCAN", "starting_structure": "a guess, made by putting other elements into another crystal's structure, and relaxing or resizing it with learned potentials"}, "values": {"mean_charges_e": {"Sc": 2.19, "S": 2.68, "O": -1.38}, "mean_basin_volumes_Å3": {"Sc": 8.6, "S": 14.8, "O": 16.1}}, "ground_state": {"method": "r²SCAN", "program": "our DFT code", "energy_above_hull_meV_per_atom": 107, "magnetic_order": "none"}, "notes_on_the_results": {"notes": ["The basins leave out 4% of the cell, where the density is under 0.001 electrons per bohr³."]}, "run_times": {"this_property": ["Our DFT code, r²SCAN single point with Bader charges (28 atoms, 5×5×5 k-mesh): 20 s on 16 vCPUs (Intel Xeon)."]}}